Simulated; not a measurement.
{"formula": "Mg3Rh2P2", "space_group": "Pbcm", "property": "plasma frequency and Fermi velocity", "method": {"name": "r²SCAN", "program": "The DFT code and BoltzTraP2 26.3.1", "known_error": "In our tests on 28 metals, its plasma frequencies missed the measured ones by 13% in the median and were mostly too high, most of all in the magnets Fe and FeSn, at 1.7 and 2.6 times the measured."}, "notes": ["BoltzTraP2 interpolated the bands from 1404 irreducible k-points. The sums over the Fermi surface are at 300 K, without spin–orbit coupling. The plasma frequency is Drude's, unscreened. All electrons are taken to have one mean free path λ, which isn't calculated. Correlations that make electrons heavier are left out."], "values": {"plasma_frequency_eV": 2.65, "rms_fermi_velocity_1e5_m_per_s": 3.94, "resistivity_times_mean_free_path_1e-16_ohm_m2": 30.0, "lowest_plasma_frequency_eV": 2.1, "highest_plasma_frequency_eV": 3.23, "resistivity_times_mean_free_path_along_best_axis_1e-16_ohm_m2": 21.8, "resistivity_times_mean_free_path_along_worst_axis_1e-16_ohm_m2": 41.2}, "structure": {"cell": {"a": 5.231, "b": 7.356, "c": 11.834}, "sites": [["Mg", "4d", 0.1276, 0.237, 0.25], ["Mg", "8e", 0.3676, 0.6125, 0.6076], ["Rh", "8e", 0.152, 0.5243, 0.091], ["P", "4c", 0.0897, 0.25, 0], ["P", "4d", 0.3936, 0.6109, 0.25]], "relaxed_in": "r²SCAN", "starting_structure": "a guess, made by putting other elements into another crystal's structure, and relaxing or resizing it with learned potentials"}, "ground_state": {"method": "r²SCAN", "program": "dft", "energy_above_hull_meV_per_atom": 20, "magnetic_order": "none"}, "notes_on_the_results": {"notes": ["The plasma frequency is 3.23 eV along b, 2.48 along c and 2.10 along a, with a root mean square of 2.65. On their own k-mesh, these sums have 0.28 states per eV and atom at the Fermi level.", "The resistivity times λ is 21.8 × 10⁻¹⁶ Ω m² along b, 33.6 along c and 41.2 along a, with a harmonic mean of 30.0."]}, "run_times": {"this_property": ["r²SCAN single point with band energies, 10 runs (28 atoms, 108 k-points): from 28 s (bands at 40 k-points) to 3.4 min (bands at 320 k-points) on 16 vCPUs (Intel Xeon), summing to 15 min.", "BoltzTraP2, band interpolation and Boltzmann transport, 5 runs (28 atoms, 8 bands): from 2 s (40 irreducible k-points) to 10 s (1,404 irreducible k-points) on 4 vCPUs (Intel Xeon), summing to 19 s.", "Together these used 4.1 vCPU-hours."]}}